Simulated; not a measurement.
{"film": "amorphous In–Zn oxide (In:Zn = 1:2)", "defect": "one added F", "series": "Added F atoms in amorphous In–Zn oxide (In:Zn = 1:2), from site to site", "method": "Plane-wave PAW DFT in our DFT code, at the one k-point (¼, ¼, ¼) and at the film's own fixed lattice. r²SCAN found the structures, with the middle of a smooth cutoff at 330 eV in the searches and then at 540 eV. HSE06, DD-PBE0 and HISS are single points at those structures, at 510 eV. DD-PBE0 has 1/ε∞ = 0.249 of exact exchange, by the film's calculated ε∞, and HISS is a double range-separated hybrid. An even number of electrons was relaxed without spin, and then tested for a lower magnetic state in r²SCAN, but not in the hybrids. \"HSE06, relaxed\" is no single point, but has each structure converged again in HSE06. At each charge DFT relaxed starting structures about the site. Where a first round of those gave a form of the wanted sort, with an even number of electrons, a learned potential proposed more. The lowest form of that sort was taken, which needn't be the lowest in the cell. Where hops were searched, it then settled, step by step, into any lower minimum that it reaches with its charge kept, either over less than 0.2 eV or, if that minimum is no hop away, by a way no higher than its lowest hop. The film wasn't annealed about it. Only the ion F⁻ was searched, between the film's atoms or in the place of an O that it pushes out. The first starts lay within about 3.5 Å of the chosen O, and were followed wherever they relaxed to. A hop moves the defect by over 1.5 Å, or changes which anions are bonded to each other. It keeps its charge all the way, and in r²SCAN has a barrier back of at least 0.15 eV. Ways on which the charge leaves for a band weren't aimed at, and don't count. A move of under 2.5 Å counts only if the ion both loses a metal and gains one. Changing places with an O was hardly searched. A hop may only cross the void that it's in, and leaving that can take several times as much, so the lowest doesn't show how mobile it is. A hop's barrier is r²SCAN's highest saddle over the start, with no zero-point energy or correction for images. Where it has several, those within 0.1 eV of that one were tested too, and some lower ones, as where its prefactor is large. Its rate adds the waiting time over any of them that lengthens the wait by a quarter or more in some method. An untested one may still be the slowest. A rate is along that one way, and counts no time in any minimum but the start. A hop's end may fall further. A single hop may be undone, so these aren't the activation energies of diffusion. Climbing-image nudged elastic bands (NEBs) ran towards the likeliest neighbouring minima. A saddle was sought at each hump, and any that converged was relaxed down both sides, until saddles, or NEBs with no hump, joined the two ends, or a few rounds had run. The lowest hops found are given, with each sort of end in turn. Rates are from harmonic transition-state theory with quantum modes and no thermal expansion, times Skodje and Truhlar's tunnelling factor for a parabolic barrier. A prefactor is one saddle's rate divided by exp(−barrier/kT), so it includes the zero-point energy, which the barrier leaves out. Every method's rate has r²SCAN's prefactor, in which any other mode within 15 cm⁻¹ of zero counts as 15. The modes are the whole cell's, at the lower cutoff. Structures and charges are r²SCAN's. A way that was still unjoined after a few rounds of NEBs was dropped, unless those put it under every joined hop, in which case more were run. In, Ga and Zn count as bonded to O, F or N within 2.65, 2.35 and 2.5 Å, and to Cl within 0.35 more. Two anions are bonded within 2.1 Å, or 2.3 with Cl. A metal's count of O leaves out an added O₂. Its bond to O is broken or made if it passes that length by 0.15 Å on both sides.", "film's_making": "The film is modelled by 7 cubic, periodic and stoichiometric cells of 156 atoms, with no surface and no hydrogen of their own. A learned potential cooled each from a melt, at 10 K/ps from 1,900 to 700 K, at no pressure. 1 more of this film's cells was dropped for beginning to crystallise. r²SCAN relaxed the cells to zero pressure, though a cube keeps a shear stress of about 1 GPa, and aged them: it put a vacancy (neutral, and +2) or a proton at each O, or a hydride beside each metal atom, relaxed, undid that and relaxed again, and kept any form that was over 0.04 eV lower with no O–O or metal–metal bond. A wider search can still find lower ones. A sputtered or ALD film isn't made so, and its structure may differ.", "known_errors": "At 14 sites of seven such defects in two compositions, r²SCAN's search was repeated with about twice the starts and paths. Two, of F and Cl in an O's place, found lower starts and hadn't ended. Of the others' 14 lowest barriers, eight stayed within 0.05 eV, and six fell, by 3 to 23%, so a lower hop is often missed. Converged again in cells four times as large, in r²SCAN at the lower cutoff, 13 barriers moved by 0.06 eV (root mean square; 4% of their mean), and one of them by about 20%. Another, which moves 26 atoms, didn't converge there. At the same structures, 94 r²SCAN barriers, none of them O₂'s, differed in VASP by 0.05 eV (root mean square; 4% of their mean), and the oxide ion's by 9%. Against the RPA at the same structures, 131 barriers of F, Cl, N₂ and the oxide ion differed by 8% in r²SCAN, 4% in HSE06, 5% in DD-PBE0 and 14% in HISS (root mean squares, over their mean of 1.3 eV). These defects' prefactors weren't tested, and nor was the harmonic approximation.", "lab_check": "We know of no measured barrier or rate that is surely this defect's, so these values are unchecked.", "cell": {"atoms": "In24 Zn48 O84", "side_Å": 12.44, "film's_density_g/cm³": 6.17}, "site": "cell 7, site 103, an O that was chosen at random, apart from its cell's others", "charges": [{"charge": "−1", "start": {"it_is": "a fluoride ion", "its_anions": [{"atom": "F", "its_metals_(and_how_many_O_each_has)": "In at 2.21 Å (5 O), In at 2.23 Å (6 O), Zn at 2.33 Å (4 O)", "Bader_charge_e": -0.81}]}, "search": "63 relaxations at neighbouring places, 48 NEBs and 41 saddles, some of which may be the same", "hops": [{"hop": "F moves to another place", "its_move_Å": 3.5, "its_metals": {"kept": "none", "lost": "In2Zn", "gained": "Zn3"}, "saddles_on_the_way": 1, "film's_change": {"furthest_move": "F by 3.50 Å", "move_over_0.5_Å": "1 F, 7 O, 3 Zn and 1 In", "bonds_broken": "3 In–O and 9 Zn–O", "bonds_made": "2 In–O and 7 Zn–O"}, "saddle": {"its_unstable_mode_moves_most": "F", "its_anions": [{"atom": "F", "its_metals_(and_how_many_O_each_has)": "Zn at 1.99 Å (3 O), Zn at 2.17 Å (4 O), Zn at 2.34 Å (4 O), Zn at 2.41 Å (4 O), In at 2.61 Å (5 O)", "Bader_charge_e": -0.81}], "atoms_within_3.5_Å_of_the_moving_F_xyz": "F 0.00 0.00 0.00; Zn -0.27 -0.55 -1.89; Zn 0.25 -1.39 1.64; Zn -2.06 0.32 1.08; Zn 2.35 -0.54 -0.11; O -1.01 2.11 0.73; O -0.07 -2.56 0.13; In 0.53 1.57 2.02; O 1.93 -0.06 1.80; O 1.72 -0.41 -2.01; O -1.15 1.18 -2.23; O -0.91 -0.08 2.64; In -0.20 2.78 -1.18; O -2.80 -1.58 0.92; O 1.61 2.93 0.70", "imaginary_wavenumber_cm⁻¹": 91}, "end": {"it_is": "a fluoride ion", "its_anions": [{"atom": "F", "its_metals_(and_how_many_O_each_has)": "Zn at 1.94 Å (3 O), Zn at 2.08 Å (4 O), Zn at 2.20 Å (4 O)", "Bader_charge_e": -0.81}]}, "end_over_the_start_eV": {"r²SCAN": 0.71, "HSE06": 0.65, "DD-PBE0": 0.66, "HISS": 0.51, "HSE06, relaxed": 0.64}, "barrier_eV": {"r²SCAN": 1.09, "HSE06": 1.08, "DD-PBE0": 1.08, "HISS": 1.09, "HSE06, relaxed": 1.09}, "barrier's_range_across_methods": {"eV": 0.01, "percent_of_their_mean": 1}, "zero-point_change_eV": 0.02, "rates": {"100 °C": {"prefactor_THz": 1.0, "log10_of_the_rate_per_second": {"r²SCAN": -2.6, "HSE06": -2.6, "DD-PBE0": -2.6, "HISS": -2.7, "HSE06, relaxed": -2.7}, "range_in_decades": 0.2}, "250 °C": {"prefactor_THz": 1.2, "log10_of_the_rate_per_second": {"r²SCAN": 1.6, "HSE06": 1.7, "DD-PBE0": 1.6, "HISS": 1.5, "HSE06, relaxed": 1.6}, "range_in_decades": 0.1}, "400 °C": {"prefactor_THz": 1.2, "log10_of_the_rate_per_second": {"r²SCAN": 4.0, "HSE06": 4.0, "DD-PBE0": 4.0, "HISS": 3.9, "HSE06, relaxed": 3.9}, "range_in_decades": 0.1}}}, {"hop": "F moves to another place", "its_move_Å": 4.33, "its_metals": {"kept": "none", "lost": "In2Zn", "gained": "InZn2"}, "saddles_on_the_way": 1, "film's_change": {"furthest_move": "F by 4.33 Å", "move_over_0.5_Å": "1 F, 3 Zn, 5 O and 2 In", "bonds_broken": "1 In–O and 7 Zn–O", "bonds_made": "1 In–O and 5 Zn–O"}, "saddle": {"its_unstable_mode_moves_most": "F", "its_anions": [{"atom": "F", "its_metals_(and_how_many_O_each_has)": "Zn at 2.00 Å (3 O), In at 2.22 Å (5 O), In at 2.38 Å (5 O)", "Bader_charge_e": -0.8}], "atoms_within_3.5_Å_of_the_moving_F_xyz": "F 0.00 0.00 0.00; Zn 1.11 0.43 -1.61; In -1.40 0.98 1.41; In 1.60 -1.53 0.87; O -0.58 -0.73 2.25; O -2.29 0.70 -0.58; O 1.85 -1.23 -1.17; O 1.93 0.75 1.64; O 1.44 2.29 -0.87; O -1.18 -1.28 -2.33; Zn -1.58 0.85 -2.34; Zn 1.20 2.53 1.15; In -2.69 -1.46 -0.87; O 0.13 1.23 -3.07; Zn 0.97 -0.09 3.22; O -0.90 3.04 1.31", "imaginary_wavenumber_cm⁻¹": 64}, "end": {"it_is": "a fluoride ion", "its_anions": [{"atom": "F", "its_metals_(and_how_many_O_each_has)": "Zn at 2.00 Å (3 O), In at 2.21 Å (5 O), Zn at 2.44 Å (4 O)", "Bader_charge_e": -0.81}]}, "end_over_the_start_eV": {"r²SCAN": 0.81, "HSE06": 0.78, "DD-PBE0": 0.78, "HISS": 0.65, "HSE06, relaxed": 0.78}, "barrier_eV": {"r²SCAN": 1.56, "HSE06": 1.52, "DD-PBE0": 1.52, "HISS": 1.57, "HSE06, relaxed": 1.52}, "barrier's_range_across_methods": {"eV": 0.05, "percent_of_their_mean": 4}, "zero-point_change_eV": 0.01, "rates": {"100 °C": {"prefactor_THz": 5.3, "log10_of_the_rate_per_second": {"r²SCAN": -8.3, "HSE06": -7.8, "DD-PBE0": -7.9, "HISS": -8.5, "HSE06, relaxed": -7.8}, "range_in_decades": 0.7}, "250 °C": {"prefactor_THz": 6.0, "log10_of_the_rate_per_second": {"r²SCAN": -2.2, "HSE06": -1.9, "DD-PBE0": -1.9, "HISS": -2.4, "HSE06, relaxed": -1.9}, "range_in_decades": 0.5}, "400 °C": {"prefactor_THz": 6.3, "log10_of_the_rate_per_second": {"r²SCAN": 1.1, "HSE06": 1.4, "DD-PBE0": 1.4, "HISS": 1.0, "HSE06, relaxed": 1.4}, "range_in_decades": 0.4}}}], "barriers_of_the_other_hops_that_were_found,_in_r²SCAN_at_the_lower_cutoff_eV": [2.1, 2.19, 2.3], "notes": ["While its hops were searched, it settled 0.18 eV under the first search's lowest form, in r²SCAN, and they start from there."]}], "note_on_the_runs": "A run of rough relaxations has up to four, with the time of all and the steps of the longest.", "run_times": ["rough r²SCAN relaxations of a search, in our DFT code, 18 runs (157 atoms): 105 to 3,390 s each on 4 vCPUs (AMD EPYC, Intel Xeon).", "rough r²SCAN bands, with their saddles and descents, in our DFT code, 48 runs (157 atoms): 166 to 5,824 s each on 4 vCPUs (AMD EPYC, Intel Xeon).", "r²SCAN saddle search and single point, in our DFT code, 2 runs (157 atoms): 301 to 303 s each on 8 vCPUs (Intel Xeon).", "single points in HSE06, DD-PBE0, HISS, with the search for lower states, in our DFT code, 4 runs (157 atoms): 36 to 55 s each on one H100.", "HSE06 saddle search and single point, in our DFT code, 2 runs (157 atoms): 28 to 38 s each on one H100.", "r²SCAN relaxation and single point, in our DFT code, 2 runs (157 atoms): 148 to 260 s each on 8 vCPUs (AMD EPYC, Intel Xeon).", "HSE06 relaxation and single point, in our DFT code, 2 runs (157 atoms): 24 to 27 s each on one H100.", "the whole cell's rough r²SCAN force constants, by finite differences, in our DFT code, 3 runs (157 atoms): 178 to 186 s each on one H100."]}